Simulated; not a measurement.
{"formula": "TiMnGe", "space_group": "P-62m", "property": "Bader charges", "method": {"name": "r²SCAN, with Bader's analysis of the density", "program": "our DFT code", "known_error": "In our tests on over 100 crystals, our DFT code's and VASP's mean charges of an element differed by 0.01 e in the median, and by about 0.3 e at most, in perchlorates, where our DFT code's match a calculation with all the electrons."}, "notes": ["Sites are numbered by element in the order of the structure's list, and are given only where an element's atoms differ by 0.05 e or more.", "A Bader charge is not an oxidation state: in a salt it's usually smaller, and in an alloy it also counts how the atoms share the space.", "Our own script averages the atoms' charges, and gives any maximum of the density on a bond between two like atoms of a non-metal or metalloid to those atoms.", "Electrons between the atoms, as in an electride, count as an atom's unless the density has a maximum there.", "The remaining notes are on the crystal's structure and ground state.", "r²SCAN can give a metal moments that are too large, or that the real one lacks, and can choose the wrong order.", "r²SCAN's large moments on Mn made several metals' volumes over 5% too large in our tests."], "caution": "The crystal's structure or ground state is in some doubt; see the notes after the results.", "values": {"mean_charges_e": {"Ti": 1.28, "Mn": 0.2, "Ge": -1.48}, "charges_of_unlike_sites_e": {"Ge1": -1.31, "Ge2": -1.57}, "mean_basin_volumes_Å3": {"Ti": 11.2, "Mn": 13.7, "Ge": 20.8}}, "structure": {"cell": {"a": 6.621, "c": 3.616}, "sites": [["Ti", "3f", 0.4133, 0, 0], ["Mn", "3g", 0.7465, 0, 0.5], ["Ge", "1a", 0, 0, 0], ["Ge", "2d", "1/3", "2/3", 0.5]], "relaxed_in": "r²SCAN", "starting_structure": "a guess, made by putting other elements into another crystal's structure, and relaxing or resizing it with learned potentials"}, "ground_state": {"method": "r²SCAN", "program": "our DFT code", "energy_above_hull_meV_per_atom": 0, "magnetic_order": "ferrimagnetic"}, "notes_on_the_results": {"notes": ["The remaining notes are on the crystal's structure and ground state.", "Learned potentials relaxed some other structures of this formula and put them higher, and DFT didn't calculate them, so one may still be lower."]}, "run_times": {"this_property": ["Our DFT code, r²SCAN single point with Bader charges (9 atoms, 896 k-points, spin-polarised): 2.2 min on 4 vCPUs (AMD EPYC)."]}}